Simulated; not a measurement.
{"material": "P6₃/mmc MoS₂(0001) on F-43m GaN(111)A", "family": "junctions of semiconductors and insulators", "design": {"substrate": "GaN F-43m", "film": "MoS2", "fit": 1}, "method": "One abrupt interface between two stoichiometric slabs in vacuum, at 0 K, with the film strained to the substrate. Indices are on the axes of each space group's standard setting. Each crystal was relaxed beforehand in r²SCAN+rVV10 in VASP. The learned potential PET-MAD ranked its faces and endings, and with D3 chose the arrangement, and but for magnetic metals and some other magnets set the film's thinning and inner displacements and each slab's far face, which DFT holds as they are. r²SCAN+rVV10 in our DFT code (PAW, 480 eV, dipole correction) relaxed up to 6 Å on each side of the interface, and the same atoms of each slab alone, for up to three pairs of endings. The values are those of the pair with the highest work of separation less the cost of its two cuts, which is the potential's less what the bare slabs gain in DFT. Band edges are those of the unstrained bulk crystals in HSE06, plus any spin–orbit shift from r²SCAN in VASP, lined up by the atoms' potentials in each slab's middle, and followed to the interface along any field there.", "check_against_measurements": {"summary": "The valence offsets were compared with published measurements on 103 pairs, whatever face was measured, and the conduction offsets on 40, many of them derived from measured gaps. They were 0.91 and 0.93 eV off (root mean square). Half of the valence offsets were within 0.38 eV, but 19 missed by over 1 eV, and the worst by 3.9 eV. Sorted afterwards, those with a face that is said to be made neutral by a partly filled plane, or with a warning of a field, did no better than predicting no change, and those with a gap of over 6 eV were about 1.2 eV off. The work and the dipole are unchecked. About a fifth of the library was added after this comparison: most of its magnets, ordered alloys and semimetals, every crystal of over 24 atoms, and those with Pr, Nd or a noble gas.", "properties": {"valence offset": {"bar": "missed, with a mean error in a change of 0.92 eV, against a bar of 0.35 and 1.76 for predicting no change", "least_change_taken_as_resolved": "0.95 eV"}, "conduction offset": {"bar": "missed, with a mean error in a change of 0.70 eV, against a bar of 0.35 and 1.42 for predicting no change", "least_change_taken_as_resolved": "0.95 eV"}}}, "known_limit": "Our DFT code often warns that a k-mesh, which is shifted off Γ, lacks the crystal's symmetry. For 107 bulk crystals with that warning, the HSE06 gaps were within 0.1 eV of VASP's. Its effect on the slabs is untested.", "warnings": ["Nothing tests how far the two crystals would react in time, or whether this interface could be grown. Other faces, endings or oxygen contents can give very different values."], "caution": "Some of these results are doubtful; see the notes after them.", "substrate": {"formula": "GaN", "space_group": "F-43m", "lattice_lengths_A": [4.497, 4.497, 4.497], "face": "(111)A", "cells_in_the_ending": 4, "outer_planes_before_relaxing": "N, Ga₄ at 1.9 Å, N₄ at 2.6 Å", "on_the_relaxed_bare_face": "each element's outermost atom lies at a depth of 0.0 Å for N and 1.1 Å for Ga", "hse06_gap_eV": 3.0, "r2scan_rvv10_gap_without_spin_orbit_coupling_eV": 2.14, "spin_orbit_coupling_included": true, "bare_ionisation_energy_eV": 7.61, "bare_electron_affinity_eV": 4.6}, "film": {"formula": "MoS2", "space_group": "P6_3/mmc", "lattice_lengths_A": [3.175, 3.175, 12.402], "face": "(0001)", "cells_in_the_ending": 1, "outer_planes_before_relaxing": "S, Mo at 1.6 Å", "on_the_relaxed_bare_face": "each element's outermost atom lies at a depth of 0.0 Å for S and 1.6 Å for Mo", "note": "The lattice lengths are the unstrained crystal's, and the bare levels the strained film's.", "hse06_gap_eV": 1.45, "r2scan_rvv10_gap_without_spin_orbit_coupling_eV": 1.01, "spin_orbit_coupling_included": true, "bare_ionisation_energy_eV": 5.74, "bare_electron_affinity_eV": 4.29}, "fit": "4 cells of MoS₂(0001) on 4 of GaN(111)A, with [1-210] along [10-1], in 35.0 Å² and 120 atoms; the film is strained by +0.1% and +0.1% in the plane and +0.5% along its normal", "values": {"valence_offset_eV": 1.91, "conduction_offset_eV": 0.35, "work_of_separation_J_per_m2": 0.61, "shortest_distance_across_A": 1.59, "interface_dipole_eV": 0.04, "alignment": "staggered (type II), with the lower conduction edge in GaN and the higher valence edge in MoS₂"}, "standard_errors": {"valence_offset_eV": 0.14, "conduction_offset_eV": 0.14, "interface_dipole_eV": 0.14}, "definitions": {"valence_offset_eV": "The film's valence edge less the substrate's.", "conduction_offset_eV": "The film's conduction edge less the substrate's.", "work_of_separation_J_per_m2": "The energy to part the interface into two relaxed slabs, with the film still strained.", "shortest_distance_across_A": "The shortest distance between an atom of the substrate and one of the film.", "interface_dipole_eV": "How far joining raises the film's levels against the substrate's, from where a common vacuum level puts them.", "standard_errors": "Rough allowances for tied endings, a field in a slab, charge in r²SCAN's bands or a semimetal's gap on the k-mesh. They aren't statistical, and leave out the method's own error."}, "search": ["the learned potential PET-MAD, with D3's dispersion, relaxed 32 placings of 2 pairs of endings, and has a work of separation of 1.08 J/m² for this one", "GaN(111)A is made neutral by a partly filled outer plane, and ends, before relaxing and in 4 cells of its face, in N, Ga₄ at 1.9 Å, N₄ at 2.6 Å", "MoS₂ ends, before relaxing and in one cell of its face, in S, Mo at 1.6 Å"], "other_endings": ["in the same DFT with GaN ending in Ga₃, N₄ at 0.6 Å, Ga₄ at 2.6 Å, which ranks 0.26 J/m² behind: valence offset +0.27 eV, conduction offset −1.29 eV, dipole +0.57 eV and work of separation 0.74 J/m², with a bare ionisation energy of 5.45 eV for GaN and S–Ga nearest across (its joined cell's furthest atom, of Ga, moved 0.25 Å; less sure, for a field in a slab, next to no gap in the joined cell, states deep in a bare slab's gap and a rearranged bare slab)"], "bonding": "shortest distance across 1.59 Å (S–N, the film's atom first); contacts within 1.17 times their covalent radii and 0.7 Å of both atoms' shortest: S–N 2.9 per nm² at 1.59 Å", "structure": {"cell_A": [[6.359, 0.0, 0.0], [-3.18, 5.507, 0.0], [0.0, 0.0, 60.48]], "symbols": "N N N Ga Ga Ga Ga N N N N Ga Ga Ga Ga N N N N Ga Ga Ga Ga N N N N Ga Ga Ga Ga N N N N Ga Ga Ga Ga N N N N Ga Ga Ga Ga N N N N Ga Ga Ga Ga N N N N Ga Ga Ga Ga N N N N Ga Ga Ga Ga N S Mo S S Mo S S Mo S S Mo S S Mo S S Mo S S Mo S S Mo S S Mo S S Mo S S Mo S S Mo S S Mo S S Mo S S Mo S S Mo S", "substrate_atoms": 72, "positions_from_the_learned_potential_A": [[4.75, 2.77, 7.42], [3.18, 5.47, 7.42], [1.62, 2.77, 7.42], [0.0, 3.42, 8.04], [1.38, 1.04, 8.04], [3.18, 3.67, 7.97], [4.99, 1.04, 8.04], [0.0, 3.69, 9.97], [1.61, 0.91, 9.97], [3.18, 3.67, 9.99], [4.75, 0.91, 9.97], [1.61, 4.58, 10.61], [3.18, 1.86, 10.61], [-1.61, 4.58, 10.61], [0.0, 1.84, 10.64], [1.59, 4.59, 12.56], [3.18, 1.84, 12.56], [-1.59, 4.59, 12.56], [-0.0, 1.84, 12.56], [0.0, 0.0, 13.21], [-1.59, 2.75, 13.21], [3.18, 0.0, 13.21], [1.59, 2.75, 13.21], [0.0, 0.0, 15.16], [-1.59, 2.75, 15.16], [3.18, 0.0, 15.16], [1.59, 2.75, 15.16], [1.59, 0.92, 15.8], [-0.0, 3.67, 15.8], [4.77, 0.92, 15.8], [3.18, 3.67, 15.8], [1.59, 0.92, 17.75], [-0.0, 3.67, 17.75], [4.77, 0.92, 17.75], [3.18, 3.67, 17.75], [3.18, 1.84, 18.4], [1.59, 4.59, 18.4], [-0.0, 1.84, 18.4], [-1.59, 4.59, 18.4], [3.18, 1.84, 20.35], [1.59, 4.59, 20.35], [-0.0, 1.84, 20.35], [-1.59, 4.59, 20.35], [-1.59, 2.75, 21.0], [-0.0, 0.0, 21.0], [1.59, 2.75, 21.0], [3.18, 0.0, 21.0], [-1.59, 2.75, 22.94], [-0.0, 0.0, 22.94], [1.59, 2.75, 22.94], [3.18, 0.0, 22.94], [-0.0, 3.67, 23.59], [1.59, 0.92, 23.59], [3.18, 3.67, 23.59], [4.77, 0.92, 23.59], [-0.0, 3.67, 25.54], [1.6, 0.93, 25.57], [3.18, 3.65, 25.57], [4.75, 0.93, 25.57], [1.58, 4.59, 26.13], [3.18, 1.83, 26.26], [-1.59, 4.59, 26.13], [-0.0, 1.84, 26.13], [1.6, 4.6, 28.09], [3.18, 1.83, 28.39], [-1.61, 4.6, 28.09], [-0.0, 1.82, 28.09], [6.35, 0.0, 28.49], [-1.51, 2.8, 28.85], [-0.0, 5.41, 28.84], [1.5, 2.8, 28.85], [-0.0, 3.67, 30.02], [1.58, 2.76, 53.06], [1.58, 4.59, 51.5], [1.58, 2.76, 49.95], [1.58, 4.59, 46.9], [1.58, 2.76, 45.34], [1.58, 4.59, 43.79], [1.58, 2.76, 40.67], [1.58, 4.59, 39.11], [1.58, 2.76, 37.56], [-0.01, 3.67, 34.51], [-0.01, 1.75, 33.0], [-0.01, 3.67, 31.64], [6.35, 0.0, 53.06], [-0.01, 1.84, 51.5], [6.35, 0.0, 49.95], [-0.01, 1.84, 46.9], [6.35, 0.0, 45.34], [-0.01, 1.84, 43.79], [6.35, 0.0, 40.67], [-0.01, 1.84, 39.11], [6.35, 0.0, 37.56], [4.75, 0.93, 34.58], [1.65, 4.63, 33.0], [4.76, 0.92, 31.4], [4.76, 2.76, 53.06], [-1.6, 4.59, 51.5], [4.76, 2.76, 49.95], [-1.6, 4.59, 46.9], [4.76, 2.76, 45.34], [-1.6, 4.59, 43.79], [4.76, 2.76, 40.67], [-1.6, 4.59, 39.11], [4.76, 2.76, 37.56], [3.17, 3.66, 34.58], [3.17, 1.84, 32.99], [3.17, 3.67, 31.4], [3.17, 0.0, 53.06], [3.17, 1.84, 51.5], [3.17, 0.0, 49.95], [3.17, 1.84, 46.9], [3.17, 0.0, 45.34], [3.17, 1.84, 43.79], [3.17, 0.0, 40.67], [3.17, 1.84, 39.11], [3.17, 0.0, 37.56], [1.59, 0.93, 34.58], [-1.67, 4.63, 33.01], [1.59, 0.92, 31.41]], "relaxed_positions_A": [[4.75, 2.77, 7.42], [3.18, 5.47, 7.42], [1.62, 2.77, 7.42], [0.0, 3.42, 8.04], [1.38, 1.04, 8.04], [3.18, 3.67, 7.97], [4.99, 1.04, 8.04], [0.0, 3.69, 9.97], [1.61, 0.91, 9.97], [3.18, 3.67, 9.99], [4.75, 0.91, 9.97], [1.61, 4.58, 10.61], [3.18, 1.86, 10.61], [-1.61, 4.58, 10.61], [0.0, 1.84, 10.64], [1.59, 4.59, 12.56], [3.18, 1.84, 12.56], [-1.59, 4.59, 12.56], [0.0, 1.84, 12.56], [0.0, 0.0, 13.21], [-1.59, 2.75, 13.21], [3.18, 0.0, 13.21], [1.59, 2.75, 13.21], [0.0, 0.0, 15.16], [-1.59, 2.75, 15.16], [3.18, 0.0, 15.16], [1.59, 2.75, 15.16], [1.59, 0.92, 15.8], [0.0, 3.67, 15.8], [4.77, 0.92, 15.8], [3.18, 3.67, 15.8], [1.59, 0.92, 17.75], [0.0, 3.67, 17.75], [4.77, 0.92, 17.75], [3.18, 3.67, 17.75], [3.18, 1.84, 18.4], [1.59, 4.59, 18.4], [0.0, 1.84, 18.4], [-1.59, 4.59, 18.4], [3.18, 1.84, 20.35], [1.59, 4.59, 20.35], [0.0, 1.84, 20.35], [-1.59, 4.59, 20.35], [-1.59, 2.75, 21.0], [0.0, 0.0, 21.0], [1.59, 2.75, 21.0], [3.18, 0.0, 21.0], [-1.59, 2.75, 22.94], [0.0, 0.0, 22.94], [1.59, 2.75, 22.94], [3.18, 0.0, 22.94], [0.0, 3.67, 23.59], [1.59, 0.92, 23.59], [3.18, 3.67, 23.59], [4.77, 0.92, 23.59], [-0.0, 3.67, 25.54], [1.6, 0.93, 25.55], [3.18, 3.65, 25.55], [4.75, 0.93, 25.54], [1.6, 4.6, 26.16], [3.18, 1.84, 26.25], [-1.6, 4.6, 26.16], [-0.0, 1.82, 26.16], [1.62, 4.61, 28.08], [3.18, 1.84, 28.34], [-1.63, 4.61, 28.08], [-0.01, 1.79, 28.08], [6.35, 0.0, 28.87], [-1.5, 2.81, 28.78], [-0.0, 5.4, 28.78], [1.49, 2.81, 28.77], [0.01, 3.67, 30.0], [1.59, 2.75, 53.14], [1.59, 4.58, 51.59], [1.59, 2.75, 50.03], [1.59, 4.59, 46.98], [1.59, 2.75, 45.43], [1.59, 4.59, 43.87], [1.59, 2.75, 40.75], [1.59, 4.59, 39.2], [1.59, 2.75, 37.64], [0.01, 3.67, 34.47], [-0.01, 1.75, 32.95], [0.01, 3.67, 31.59], [6.36, -0.0, 53.14], [-0.0, 1.83, 51.59], [6.36, -0.0, 50.03], [0.0, 1.83, 46.98], [6.36, -0.0, 45.43], [0.0, 1.83, 43.87], [6.36, -0.0, 40.75], [0.0, 1.83, 39.2], [6.36, -0.0, 37.64], [4.76, 0.93, 34.53], [1.67, 4.64, 32.95], [4.81, 0.9, 31.29], [4.77, 2.75, 53.14], [-1.59, 4.58, 51.59], [4.77, 2.75, 50.03], [-1.59, 4.59, 46.98], [4.77, 2.75, 45.43], [-1.59, 4.59, 43.87], [4.77, 2.75, 40.75], [-1.59, 4.59, 39.2], [4.77, 2.75, 37.64], [3.18, 3.65, 34.52], [3.19, 1.83, 32.96], [3.19, 3.69, 31.3], [3.18, -0.0, 53.14], [3.18, 1.83, 51.59], [3.18, -0.0, 50.03], [3.18, 1.83, 46.98], [3.18, -0.0, 45.43], [3.18, 1.83, 43.87], [3.18, -0.0, 40.75], [3.18, 1.83, 39.2], [3.18, -0.0, 37.64], [1.61, 0.92, 34.51], [-1.65, 4.62, 32.95], [1.58, 0.89, 31.31]], "largest_force_eV_per_A": 0.062}, "notes_on_the_results": {"warnings": ["The slab of GaN carries a field, by which its levels are put 0.94 eV lower at the interface than in its middle. The values are less sure for that.", "Alone, the slab of GaN has states deep in its gap, as a face that isn't fully reconstructed does. Its bare levels, the dipole and the work may therefore be far from a real surface's, and so may the line-up where the crystals hardly bond.", "The joined cell has next to no gap in r²SCAN, so the offsets depend on how the states there are filled.", "The joined cell has rearranged, moving an atom of N in GaN by 2.0 Å and an atom of Mo in MoS₂ by 1.9 Å, and another search could end elsewhere.", "Alone, the slab of GaN has rearranged, moving an atom of N by 2.0 Å, much as in the joined cell. Its bare levels are that slab's, and the work is measured against it.", "Alone, the slab of MoS₂ has rearranged, moving an atom of S by 1.8 Å, much as in the joined cell. Its bare levels are that slab's, and the work is measured against it."]}, "run_times": ["structure search with the learned potential PET-MAD and D3 (120 atoms): 302 s on 16 vCPUs (AMD EPYC).", "r²SCAN+rVV10 potentials and edges of a bulk crystal in our DFT code, 2 runs (2 to 6 atoms): 5 to 6 s each on 16 vCPUs (AMD EPYC, Intel Xeon).", "HSE06 band edges of a bulk crystal in our DFT code, 2 runs (2 to 6 atoms): 4 to 6 s each on 16 vCPUs (AMD EPYC).", "r²SCAN+rVV10 relaxation of a slab in our DFT code, 5 runs (48 to 120 atoms): 82 to 678 s each on 16 vCPUs (AMD EPYC, Intel Xeon).", "r²SCAN+rVV10 single point of a slab in our DFT code, 5 runs (48 to 120 atoms): 33 to 307 s each on 16 vCPUs (AMD EPYC, Intel Xeon)."]}